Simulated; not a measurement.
{"material": "R-3m NaInSe₂(10-14) on Fm-3m Li₂Te(111)", "family": "junctions of semiconductors and insulators", "design": {"substrate": "Li2Te", "film": "NaInSe2", "fit": 1}, "method": "One abrupt interface between two stoichiometric slabs in vacuum, at 0 K, with the film strained to the substrate. Indices are on the axes of each space group's standard setting. Each crystal was relaxed beforehand in r²SCAN+rVV10 in VASP. The learned potential PET-MAD ranked its faces and endings, and with D3 chose the arrangement, and but for magnetic metals and some other magnets set the film's thinning and inner displacements and each slab's far face, which DFT holds as they are. r²SCAN+rVV10 in our DFT code (PAW, 480 eV, dipole correction) relaxed up to 6 Å on each side of the interface, and the same atoms of each slab alone, for up to three pairs of endings. The values are those of the pair with the highest work of separation less the cost of its two cuts, which is the potential's less what the bare slabs gain in DFT. Band edges are those of the unstrained bulk crystals in HSE06, plus any spin–orbit shift from r²SCAN in VASP, lined up by the atoms' potentials in each slab's middle, and followed to the interface along any field there.", "check_against_measurements": {"summary": "The valence offsets were compared with published measurements on 103 pairs, whatever face was measured, and the conduction offsets on 40, many of them derived from measured gaps. They were 0.91 and 0.93 eV off (root mean square). Half of the valence offsets were within 0.38 eV, but 19 missed by over 1 eV, and the worst by 3.9 eV. Sorted afterwards, those with a face that is said to be made neutral by a partly filled plane, or with a warning of a field, did no better than predicting no change, and those with a gap of over 6 eV were about 1.2 eV off. The work and the dipole are unchecked. About a fifth of the library was added after this comparison: most of its magnets, ordered alloys and semimetals, every crystal of over 24 atoms, and those with Pr, Nd or a noble gas.", "properties": {"valence offset": {"bar": "missed, with a mean error in a change of 0.92 eV, against a bar of 0.35 and 1.76 for predicting no change", "least_change_taken_as_resolved": "0.95 eV"}, "conduction offset": {"bar": "missed, with a mean error in a change of 0.70 eV, against a bar of 0.35 and 1.42 for predicting no change", "least_change_taken_as_resolved": "0.95 eV"}}}, "known_limit": "Our DFT code often warns that a k-mesh, which is shifted off Γ, lacks the crystal's symmetry. For 107 bulk crystals with that warning, the HSE06 gaps were within 0.1 eV of VASP's. Its effect on the slabs is untested.", "warnings": ["Nothing tests how far the two crystals would react in time, or whether this interface could be grown. Other faces, endings or oxygen contents can give very different values."], "substrate": {"formula": "Li2Te", "space_group": "Fm-3m", "lattice_lengths_A": [6.484, 6.484, 6.484], "face": "(111)", "cells_in_the_ending": 1, "outer_planes_before_relaxing": "Li, Te at 0.9 Å, Li at 1.9 Å", "on_the_relaxed_bare_face": "each element's outermost atom lies at a depth of 0.0 Å for Li and 0.7 Å for Te", "hse06_gap_eV": 2.92, "r2scan_rvv10_gap_without_spin_orbit_coupling_eV": 2.86, "spin_orbit_coupling_included": true, "bare_ionisation_energy_eV": 4.6, "bare_electron_affinity_eV": 1.68}, "film": {"formula": "NaInSe2", "space_group": "R-3m", "lattice_lengths_A": [3.979, 3.979, 20.692], "face": "(10-14)", "cells_in_the_ending": 1, "outer_planes_before_relaxing": "NaInSe₂, NaInSe₂ at 3.0 Å", "on_the_relaxed_bare_face": "each element's outermost atom lies at a depth of 0.0 Å for Se, 0.2 Å for Na and 0.5 Å for In", "note": "The lattice lengths are the unstrained crystal's, and the bare levels the strained film's.", "hse06_gap_eV": 1.78, "r2scan_rvv10_gap_without_spin_orbit_coupling_eV": 1.46, "spin_orbit_coupling_included": true, "bare_ionisation_energy_eV": 5.64, "bare_electron_affinity_eV": 3.85}, "fit": "4 cells of NaInSe₂(10-14) on 7 of Li₂Te(111), with [1-210] along [1-21], in 127.4 Å² and 233 atoms; the film is strained by −0.2% and −3.2% in the plane and +1.2% along its normal", "values": {"valence_offset_eV": -0.66, "conduction_offset_eV": -1.8, "work_of_separation_J_per_m2": 0.43, "shortest_distance_across_A": 2.56, "interface_dipole_eV": 0.37, "alignment": "staggered (type II), with the lower conduction edge in NaInSe₂ and the higher valence edge in Li₂Te"}, "standard_errors": {}, "definitions": {"valence_offset_eV": "The film's valence edge less the substrate's.", "conduction_offset_eV": "The film's conduction edge less the substrate's.", "work_of_separation_J_per_m2": "The energy to part the interface into two relaxed slabs, with the film still strained.", "shortest_distance_across_A": "The shortest distance between an atom of the substrate and one of the film.", "interface_dipole_eV": "How far joining raises the film's levels against the substrate's, from where a common vacuum level puts them."}, "search": ["the learned potential PET-MAD, with D3's dispersion, relaxed 32 placings, and has a work of separation of 0.52 J/m² for this one", "Li₂Te ends, before relaxing and in one cell of its face, in Li, Te at 0.9 Å, Li at 1.9 Å", "NaInSe₂ ends, before relaxing and in one cell of its face, in NaInSe₂, NaInSe₂ at 3.0 Å"], "other_endings": [], "bonding": "shortest distance across 2.56 Å (Se–Li, the film's atom first); contacts within 1.17 times their covalent radii and 0.7 Å of both atoms' shortest: Se–Li 4.7 per nm² at 2.56–2.90 Å, Na–Li 2.4 per nm² at 3.17–3.40 Å, Na–Te 1.6 per nm² at 3.29 Å", "structure": {"cell_A": [[0.0, 7.941, 0.0], [-16.047, -3.971, 0.0], [0.0, 0.0, 53.76]], "symbols": "Li Te Li Li Te Li Li Te Li Li Te Li Li Te Li Li Te Li Li Te Li Li Te Li Li Te Li Li Te Li Li Te Li Li Te Li Li Te Li Li Te Li Li Te Li Li Te Li Li Te Li Li Te Li Li Te Li Li Te Li Li Te Li Li Te Li Li Te Li Li Te Li Li Te Li Li Te Li Li Te Li Li Te Li Li Te Li Li Te Li Li Te Li Li Te Li Li Te Li Li Te Li Li Te Li Se Na In Se Se Na In Se Se Na In Se Se Na In Se Se Na In Se Se Na In Se Se Na In Se Se Na In Se Se Na In Se Se Na In Se Se Na In Se Se Na In Se Se Na In Se Se Na In Se Se Na In Se Se Na In Se Se Na In Se Se Na In Se Se Na In Se Se Na In Se Se Na In Se Se Na In Se Se Na In Se Se Na In Se Se Na In Se Se Na In Se Se Na In Se Se Na In Se Se Na In Se Se Na In Se Se Na In Se Se Na In Se", "substrate_atoms": 105, "positions_from_the_learned_potential_A": [[-11.46, 1.33, 7.09], [-13.75, 2.65, 7.75], [-16.04, -3.97, 8.72], [-13.76, 2.65, 10.56], [0.0, 7.94, 11.5], [-11.46, 1.32, 12.44], [0.0, 7.94, 14.31], [-11.46, 1.32, 15.25], [-13.75, 2.65, 16.18], [-11.46, 1.32, 18.05], [-13.74, 2.64, 18.94], [-16.02, 3.97, 19.87], [-13.71, 2.65, 21.75], [-13.83, 0.01, 22.7], [-11.54, 1.36, 23.57], [-6.87, 1.33, 7.09], [-9.16, 2.65, 7.75], [-11.45, 3.98, 8.72], [-9.17, 2.65, 10.56], [-11.46, 3.97, 11.5], [-6.88, 1.32, 12.44], [-11.46, 3.97, 14.31], [-6.88, 1.32, 15.25], [-9.17, 2.65, 16.18], [-6.88, 1.32, 18.05], [-9.16, 2.66, 18.93], [-11.44, 3.97, 19.91], [-9.17, 2.66, 21.74], [-9.27, 0.01, 22.54], [-7.16, 1.42, 23.56], [-9.16, 5.3, 7.09], [-11.46, -1.32, 7.75], [-13.75, 0.0, 8.72], [-11.46, -1.32, 10.56], [-13.75, -0.0, 11.5], [-9.17, 5.29, 12.44], [-13.75, -0.0, 14.31], [-9.17, 5.29, 15.25], [-11.46, -1.32, 16.18], [-9.17, 5.29, 18.05], [-11.49, -1.33, 18.93], [-13.78, -0.0, 19.92], [-11.5, -1.32, 21.74], [-11.4, 3.97, 22.68], [-9.11, 5.38, 23.5], [-2.29, 1.33, 7.09], [-4.58, 2.65, 7.75], [-6.87, 3.98, 8.72], [-4.59, 2.65, 10.56], [-6.88, 3.97, 11.5], [-2.29, 1.32, 12.44], [-6.88, 3.97, 14.31], [-2.29, 1.32, 15.25], [-4.58, 2.65, 16.18], [-2.29, 1.32, 18.05], [-4.59, 2.64, 18.95], [-6.86, 3.98, 19.92], [-4.6, 2.65, 21.81], [-4.63, 0.05, 22.72], [-2.13, 1.39, 23.61], [-4.58, 5.3, 7.09], [-6.87, -1.32, 7.75], [-9.16, 0.0, 8.72], [-6.88, -1.32, 10.56], [-9.17, -0.0, 11.5], [-4.58, 5.29, 12.44], [-9.17, -0.0, 14.31], [-4.58, 5.29, 15.25], [-6.88, -1.32, 16.18], [-4.58, 5.29, 18.05], [-6.88, -1.32, 18.94], [-9.19, -0.01, 19.85], [-6.89, -1.27, 21.77], [-6.85, 4.0, 22.69], [-4.55, 5.38, 23.56], [-13.75, -2.64, 7.09], [-16.04, -1.32, 7.75], [-2.29, 3.98, 8.72], [-0.0, 2.65, 10.56], [-2.29, 3.97, 11.5], [-13.75, -2.65, 12.44], [-2.29, 3.97, 14.31], [-13.75, -2.65, 15.25], [-16.05, -1.32, 16.18], [-13.75, -2.65, 18.05], [-0.01, 2.66, 18.94], [-2.31, 3.97, 19.92], [-0.02, 2.66, 21.77], [-15.95, 3.98, 22.58], [-13.62, -2.59, 23.5], [-16.04, 1.33, 7.09], [-2.29, 6.62, 7.75], [-4.58, 0.0, 8.72], [-2.29, 6.62, 10.56], [-4.58, -0.0, 11.5], [-0.0, 5.29, 12.44], [-4.58, -0.0, 14.31], [0.0, 5.29, 15.25], [-2.29, 6.62, 16.18], [0.0, 5.29, 18.05], [-2.3, 6.62, 18.96], [-4.6, 0.01, 19.96], [-2.3, 6.67, 21.79], [-2.34, 3.98, 22.68], [-0.13, 5.39, 23.54], [-9.44, -0.31, 46.67], [-11.61, 1.68, 46.45], [-7.72, 1.67, 46.16], [-13.81, 3.66, 46.32], [-7.59, 1.67, 43.49], [-9.72, -0.31, 43.61], [-13.69, -0.31, 43.54], [-11.83, 1.67, 43.43], [-13.72, -0.3, 40.74], [-7.83, 1.66, 40.63], [-11.84, 1.67, 40.63], [-9.96, 3.64, 40.53], [-11.87, 1.68, 37.83], [-14.0, -0.32, 37.73], [-9.99, -0.32, 37.72], [-8.11, 1.65, 37.62], [-10.02, -0.3, 34.93], [-12.15, 1.66, 34.82], [-8.14, 1.67, 34.82], [-14.28, 3.64, 34.72], [-8.17, 1.68, 32.02], [-10.3, -0.32, 31.92], [-14.31, -0.32, 31.92], [-12.43, 1.65, 31.81], [-14.3, -0.32, 29.07], [-8.38, 1.67, 28.98], [-12.43, 1.66, 29.06], [-10.54, 3.64, 28.98], [-12.28, 1.64, 26.12], [-14.49, -0.31, 25.99], [-10.38, -0.31, 26.36], [-8.58, 1.68, 25.97], [-1.42, -0.31, 46.67], [-3.59, 1.68, 46.45], [-15.74, -2.3, 46.16], [-5.79, 3.66, 46.32], [-15.62, -2.3, 43.49], [-1.7, -0.31, 43.61], [-5.67, -0.31, 43.54], [-3.81, 1.67, 43.43], [-5.7, -0.3, 40.74], [-15.85, -2.31, 40.63], [-3.82, 1.67, 40.63], [-1.93, 3.64, 40.53], [-3.85, 1.68, 37.83], [-5.98, -0.32, 37.73], [-1.97, -0.32, 37.72], [-0.08, 1.65, 37.62], [-2.0, -0.3, 34.93], [-4.13, 1.66, 34.82], [-0.12, 1.67, 34.82], [-6.26, 3.64, 34.72], [-0.15, 1.68, 32.02], [-2.28, -0.32, 31.92], [-6.29, -0.32, 31.92], [-4.41, 1.65, 31.81], [-6.28, -0.34, 29.1], [-0.38, 1.67, 28.97], [-4.43, 1.68, 29.03], [-2.5, 3.66, 29.02], [-4.34, 1.66, 26.27], [-6.46, -0.38, 26.14], [-2.42, -0.34, 26.44], [-0.71, 1.65, 25.89], [-9.44, 3.66, 46.67], [-11.61, -2.3, 46.45], [-7.72, 5.65, 46.16], [-13.81, -0.31, 46.32], [-7.59, 5.64, 43.49], [-9.72, 3.66, 43.61], [-13.69, 3.66, 43.54], [-11.83, -2.3, 43.43], [-13.72, 3.67, 40.74], [-7.83, 5.64, 40.63], [-11.84, -2.3, 40.63], [-9.96, -0.33, 40.53], [-11.87, -2.29, 37.83], [-14.0, 3.65, 37.73], [-9.99, 3.65, 37.72], [-8.11, 5.62, 37.62], [-10.02, 3.67, 34.93], [-12.15, -2.31, 34.82], [-8.14, 5.64, 34.82], [-14.28, -0.33, 34.72], [-8.17, 5.65, 32.02], [-10.3, 3.65, 31.92], [-14.31, 3.65, 31.92], [-12.43, -2.32, 31.81], [-14.31, 3.64, 29.07], [-8.4, 5.62, 29.02], [-12.46, -2.32, 29.01], [-10.53, -0.33, 29.02], [-12.36, -2.31, 26.18], [-14.55, 3.61, 26.1], [-10.46, 3.64, 26.28], [-8.68, 5.63, 25.98], [-1.42, 3.66, 46.67], [-3.59, 5.65, 46.45], [-15.74, 1.67, 46.16], [-5.79, -0.31, 46.32], [-15.62, 1.67, 43.49], [-1.7, 3.66, 43.61], [-5.67, 3.66, 43.54], [-3.81, 5.64, 43.43], [-5.7, 3.67, 40.74], [-15.85, 1.66, 40.63], [-3.82, 5.64, 40.63], [-1.93, -0.33, 40.53], [-3.85, 5.65, 37.83], [-5.98, 3.65, 37.73], [-1.97, 3.65, 37.72], [-0.08, 5.62, 37.62], [-2.0, 3.67, 34.93], [-4.13, 5.64, 34.82], [-0.12, 5.64, 34.82], [-6.26, -0.33, 34.72], [-0.15, 5.65, 32.02], [-2.28, 3.65, 31.92], [-6.29, 3.65, 31.92], [-4.41, 5.62, 31.81], [-6.29, 3.67, 29.09], [-0.37, 5.62, 29.02], [-4.42, 5.61, 29.08], [-2.5, -0.34, 29.07], [-4.29, 5.63, 26.18], [-6.49, 3.68, 26.01], [-2.42, 3.65, 26.32], [-0.61, 5.63, 26.04]], "relaxed_positions_A": [[-11.46, 1.33, 7.09], [-13.75, 2.65, 7.75], [-16.04, -3.97, 8.72], [-13.76, 2.65, 10.56], [0.0, 7.94, 11.5], [-11.46, 1.32, 12.44], [0.0, 7.94, 14.31], [-11.46, 1.32, 15.25], [-13.75, 2.65, 16.18], [-11.46, 1.32, 18.05], [-13.73, 2.64, 18.98], [-16.02, 3.96, 19.89], [-13.71, 2.63, 21.75], [-13.84, 0.01, 22.76], [-11.55, 1.33, 23.57], [-6.87, 1.33, 7.09], [-9.16, 2.65, 7.75], [-11.45, 3.98, 8.72], [-9.17, 2.65, 10.56], [-11.46, 3.97, 11.5], [-6.88, 1.32, 12.44], [-11.46, 3.97, 14.31], [-6.88, 1.32, 15.25], [-9.17, 2.65, 16.18], [-6.88, 1.32, 18.05], [-9.16, 2.66, 18.97], [-11.43, 3.96, 19.92], [-9.17, 2.66, 21.73], [-9.28, 0.0, 22.61], [-7.15, 1.42, 23.56], [-9.16, 5.3, 7.09], [-11.46, -1.32, 7.75], [-13.75, 0.0, 8.72], [-11.46, -1.32, 10.56], [-13.75, 0.0, 11.5], [-9.17, 5.29, 12.44], [-13.75, 0.0, 14.31], [-9.17, 5.29, 15.25], [-11.46, -1.32, 16.18], [-9.17, 5.29, 18.05], [-11.49, -1.34, 18.97], [-13.78, -0.01, 19.92], [-11.49, -1.32, 21.74], [-11.37, 3.96, 22.8], [-9.08, 5.39, 23.54], [-2.29, 1.33, 7.09], [-4.58, 2.65, 7.75], [-6.87, 3.98, 8.72], [-4.59, 2.65, 10.56], [-6.88, 3.97, 11.5], [-2.29, 1.32, 12.44], [-6.88, 3.97, 14.31], [-2.29, 1.32, 15.25], [-4.58, 2.65, 16.18], [-2.29, 1.32, 18.05], [-4.58, 2.64, 18.99], [-6.86, 3.98, 19.92], [-4.6, 2.64, 21.81], [-4.62, 0.05, 22.82], [-2.11, 1.35, 23.62], [-4.58, 5.3, 7.09], [-6.87, -1.32, 7.75], [-9.16, 0.0, 8.72], [-6.88, -1.32, 10.56], [-9.17, 0.0, 11.5], [-4.58, 5.29, 12.44], [-9.17, 0.0, 14.31], [-4.58, 5.29, 15.25], [-6.88, -1.32, 16.18], [-4.58, 5.29, 18.05], [-6.88, -1.32, 18.98], [-9.2, -0.01, 19.86], [-6.89, -1.28, 21.77], [-6.84, 4.0, 22.74], [-4.58, 5.38, 23.59], [-13.75, -2.64, 7.09], [-16.04, -1.32, 7.75], [-2.29, 3.98, 8.72], [-0.0, 2.65, 10.56], [-2.29, 3.97, 11.5], [-13.75, -2.65, 12.44], [-2.29, 3.97, 14.31], [-13.75, -2.65, 15.25], [-16.05, -1.32, 16.18], [-13.75, -2.65, 18.05], [-0.02, 2.65, 18.99], [-2.32, 3.97, 19.93], [-0.02, 2.66, 21.77], [-15.93, 3.97, 22.64], [-13.63, -2.59, 23.46], [-16.04, 1.33, 7.09], [-2.29, 6.62, 7.75], [-4.58, 0.0, 8.72], [-2.29, 6.62, 10.56], [-4.58, 0.0, 11.5], [0.0, 5.29, 12.44], [-4.58, 0.0, 14.31], [0.0, 5.29, 15.25], [-2.29, 6.62, 16.18], [0.0, 5.29, 18.05], [-2.3, 6.62, 19.01], [-4.6, 0.0, 19.97], [-2.3, 6.67, 21.8], [-2.35, 3.97, 22.81], [-0.12, 5.39, 23.58], [-9.39, -0.3, 46.73], [-11.56, 1.69, 46.51], [-7.67, 1.69, 46.21], [-13.76, 3.67, 46.37], [-7.55, 1.68, 43.55], [-9.67, -0.3, 43.66], [-13.65, -0.3, 43.6], [-11.78, 1.68, 43.48], [-13.68, -0.29, 40.79], [-7.78, 1.68, 40.69], [-11.79, 1.68, 40.68], [-9.91, 3.65, 40.58], [-11.83, 1.69, 37.89], [-13.96, -0.31, 37.78], [-9.94, -0.31, 37.78], [-8.06, 1.66, 37.68], [-9.98, -0.29, 34.98], [-12.11, 1.68, 34.88], [-8.09, 1.68, 34.88], [-14.24, 3.65, 34.77], [-8.13, 1.69, 32.08], [-10.26, -0.31, 31.97], [-14.27, -0.31, 31.97], [-12.39, 1.66, 31.87], [-14.28, -0.31, 29.14], [-8.37, 1.68, 29.0], [-12.41, 1.67, 29.08], [-10.53, 3.65, 29.01], [-12.3, 1.64, 26.21], [-14.51, -0.31, 25.96], [-10.38, -0.3, 26.39], [-8.6, 1.69, 26.05], [-1.37, -0.3, 46.73], [-3.54, 1.69, 46.51], [-15.69, -2.29, 46.21], [-5.74, 3.67, 46.37], [-15.57, -2.29, 43.55], [-1.65, -0.3, 43.66], [-5.62, -0.3, 43.6], [-3.76, 1.68, 43.48], [-5.65, -0.29, 40.79], [-15.81, -2.3, 40.69], [-3.77, 1.68, 40.68], [-1.89, 3.65, 40.58], [-3.8, 1.69, 37.89], [-5.93, -0.31, 37.78], [-1.92, -0.31, 37.78], [-0.04, 1.66, 37.68], [-1.95, -0.29, 34.98], [-4.08, 1.68, 34.88], [-0.07, 1.68, 34.88], [-6.21, 3.65, 34.77], [-0.1, 1.69, 32.08], [-2.23, -0.31, 31.97], [-6.24, -0.31, 31.97], [-4.36, 1.66, 31.87], [-6.26, -0.33, 29.16], [-0.37, 1.68, 28.98], [-4.4, 1.7, 29.06], [-2.49, 3.67, 29.04], [-4.36, 1.67, 26.34], [-6.45, -0.37, 26.09], [-2.44, -0.33, 26.47], [-0.71, 1.65, 25.98], [-9.39, 3.67, 46.73], [-11.56, -2.28, 46.51], [-7.67, 5.66, 46.21], [-13.76, -0.3, 46.37], [-7.55, 5.65, 43.55], [-9.67, 3.67, 43.66], [-13.65, 3.67, 43.6], [-11.78, -2.29, 43.48], [-13.68, 3.68, 40.79], [-7.78, 5.65, 40.69], [-11.79, -2.29, 40.68], [-9.91, -0.32, 40.58], [-11.83, -2.28, 37.89], [-13.96, 3.66, 37.78], [-9.94, 3.66, 37.78], [-8.06, 5.63, 37.68], [-9.98, 3.68, 34.98], [-12.11, -2.3, 34.88], [-8.09, 5.65, 34.88], [-14.24, -0.32, 34.77], [-8.13, 5.66, 32.08], [-10.26, 3.66, 31.97], [-14.27, 3.66, 31.97], [-12.39, -2.31, 31.87], [-14.3, 3.65, 29.14], [-8.39, 5.63, 29.04], [-12.43, -2.31, 29.03], [-10.51, -0.32, 29.07], [-12.37, -2.3, 26.25], [-14.56, 3.61, 26.04], [-10.47, 3.65, 26.26], [-8.68, 5.64, 26.05], [-1.37, 3.67, 46.73], [-3.54, 5.66, 46.51], [-15.69, 1.69, 46.21], [-5.74, -0.3, 46.37], [-15.57, 1.68, 43.55], [-1.65, 3.67, 43.66], [-5.62, 3.67, 43.6], [-3.76, 5.65, 43.48], [-5.65, 3.68, 40.79], [-15.81, 1.68, 40.69], [-3.77, 5.65, 40.68], [-1.89, -0.32, 40.58], [-3.8, 5.66, 37.89], [-5.93, 3.66, 37.78], [-1.92, 3.66, 37.78], [-0.04, 5.63, 37.68], [-1.95, 3.68, 34.98], [-4.08, 5.65, 34.88], [-0.07, 5.65, 34.88], [-6.21, -0.32, 34.77], [-0.1, 5.66, 32.08], [-2.23, 3.66, 31.97], [-6.24, 3.66, 31.97], [-4.36, 5.63, 31.87], [-6.28, 3.67, 29.17], [-0.35, 5.63, 29.05], [-4.4, 5.62, 29.11], [-2.49, -0.33, 29.12], [-4.31, 5.64, 26.26], [-6.5, 3.69, 26.0], [-2.44, 3.66, 26.28], [-0.62, 5.64, 26.11]], "largest_force_eV_per_A": 0.053}, "run_times": ["structure search with the learned potential PET-MAD and D3 (233 atoms): 186 s on 16 vCPUs (Intel Xeon).", "r²SCAN+rVV10 potentials and edges of a bulk crystal in our DFT code, 2 runs (3 to 4 atoms): 5 to 10 s each on 16 vCPUs (AMD EPYC).", "HSE06 band edges of a bulk crystal in our DFT code, 2 runs (3 to 4 atoms): 6 to 7 s each on 16 vCPUs (AMD EPYC, Intel Xeon).", "r²SCAN+rVV10 relaxation of a slab in our DFT code, 3 runs (105 to 233 atoms): 48 to 1,312 s each on 16 vCPUs (AMD EPYC).", "r²SCAN+rVV10 single point of a slab in our DFT code, 3 runs (105 to 233 atoms): 50 to 913 s each on 16 vCPUs (AMD EPYC, Intel Xeon)."]}